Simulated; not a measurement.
{"reaction": "Hf(CH3O)3(NH2) + NH3 → Hf(CH3O)2(NH2)2 + CH3OH", "what": "Protolysis in the gas: the NH2 of NH3 takes the place of CH3O on Hf, and that leaves with its H.", "about": "One reaction of two uncharged molecules in the gas. The first is a precursor for atomic layer or chemical vapour deposition, a fragment of one or the product of its earlier exchanges, and the other a co-reactant, etchant, by-product or radical that it may meet. Such reactions run where doses overlap, and are only analogues of those on a surface. The reaction was listed by rule, so the same pair may react faster in another way, and its molecules may never have been made. Each is taken as a monomer, though some, such as BH3 and many of Al's, dimerise. Formulas show which atoms are joined, and no multiple bonds.", "method": {"program": "PySCF 2.15.1, in Gaussian basis sets with density fitting. Elements beyond Kr have scalar-relativistic core potentials, and lighter ones no relativity.", "search": "The learned potential OrbMol-v2 searched each molecule's shapes, conformers and spins. It sought the path from random guesses with the bonds half made, and by drawing the free molecules together, and followed each saddle down on both sides. Isomers of one complex are taken to interconvert freely.", "structures": "The lowest few forms of each molecule and the lowest path's saddles were relaxed in ωB97X-D3(BJ), in def2-TZVP with def2-SVP on C and H. So were that path's intermediates, and the reactants' complex and the deepest one where the potential binds them by over 34 kJ/mol, in one whole spin. That functional also gave the harmonic vibrations (by finite differences), the dipoles, the Mayer bond orders and the Hirshfeld charges, whose free atoms are spherical, spin-restricted Hartree–Fock ones.", "energies": "Single points on those structures in def2-TZVPD, with no counterpoise correction. ωB97M-V is the main method, and each molecule has the spin that is lowest in it. Open shells are unrestricted, and so is a singlet saddle, pair's complex or molecule with a partly filled d shell, where ωB97X-D3(BJ) finds that lower. Those states were tested for stability only in that functional, from which the others start. The d⁰ molecules of Cr, Ru and Os were tested too, unless a doubt says otherwise, but are taken as open shells only where all four functionals prefer that by 8 kJ/mol or more, since exact exchange favours it. Other singlet molecules are restricted and untested. r²SCAN has no exact exchange, and usually puts barriers too low. Spin–orbit coupling is left out, but for the levels of free O, OH and halogen atoms, which are from separate first-order PBE0 runs in our DFT code.", "CCSD(T)": "On restricted Hartree–Fock orbitals with a frozen core, in def2-TZVPP, plus MP2's change on going to def2-QZVPP. It isn't extrapolated to a complete basis. Transition metals' outer s and p shells, and the d shells of Ga to Br and In to I, are correlated in these valence bases with no counterpoise correction, which overbinds their saddles and complexes (by up to 26 kJ/mol, or 39%, in a few tests in MP2).", "thermal_terms": "Ideal gases at 1 bar, of rigid rotors with unscaled harmonic vibrations, each in one conformer. The entropy of modes under about 100 cm⁻¹ is damped by Grimme's formula. All the methods share these terms.", "rates": "Transition-state theory from the free reactants over each saddle, with Eckart's tunnelling. That is in series with their meeting, as hard spheres 5 Å across, and with the products' parting, by detailed balance with such a meeting (or for a single product, with its falling apart at kT/h). They're forward rates, in the limit of high pressure, with any complex in a steady state. An error of 10 kJ/mol changes one eightfold at 300 °C. The shared entropies' error can be tenfold too, and isn't in the spread."}, "known_errors": ["Against measurements on small molecules, ωB97M-V missed three of our five marks. Its reaction enthalpies are off by 7 kJ/mol on average (8%) in 27 cases with no transition metal, which passed, and by 20 (24%) in 14 with one, which missed. Its 16 rates of abstraction are off threefold on average, which passed. Its 12 other rates are off twentyfold, and their changes between like cases by 106%, which missed. The worst are its only two of transition metals: Ti(NMe2)4 with NH3 is ten million times too slow, for no known reason, and Fe(CO)4 with H2, which changes spin, 20,000 times too fast. Its 20 activation energies are off by 7 kJ/mol (42%), which missed. In that order CCSD(T), which lacks that Ti case, is off by 6%, 16%, elevenfold, eightfold and 21%. Four more cases have no calculated rate. Nearly all the rates are of silanes and germanes, and none is of Mo, W, Ru, Rh or Ir, nor of an exchange between centres, a silylation, an addition to an oxo or a transfer of O.", "In 47 random cases with a rate, most of them small, a separate search from other random starts gave one over ten times higher in 1 (2%), by 300,000 times, and over ten times lower in 2.", "DFT refines only the potential's lowest saddle for a stage, unless that fails. "], "molecules": {"Hf(CH3O)3(NH2)": {"spin": "singlet", "reacting_bonds": ["Hf–O 1.94 Å, order 0.99"], "charges_e": ["Hf +0.85"], "dipole_D": 0.35, "symmetry_number": 1}, "NH3": {"spin": "singlet", "reacting_bonds": ["H–N 1.01 Å, order 1.00"], "dipole_D": 1.7, "symmetry_number": 3}, "Hf(CH3O)2(NH2)2": {"spin": "singlet", "reacting_bonds": ["Hf–N 2.06 Å, order 1.05"], "charges_e": ["Hf +0.82"], "dipole_D": 0.39, "symmetry_number": 2}, "CH3OH": {"spin": "singlet", "reacting_bonds": ["H–O 0.96 Å, order 0.98"], "dipole_D": 1.78, "symmetry_number": 1}}, "reaction_enthalpy_at_298_K_kJ_mol": {"ωB97M-V": 71.5, "PW6B95-D3(BJ)": 74.9, "PBE0-D3(BJ)": 71.1, "r²SCAN-D4": 74.4, "CCSD(T)": 73.5, "range": "3.8 kJ/mol, 5% of their mean size", "signs": "agree"}, "of_which_zero_point_kJ_mol": 1.1, "reaction_entropy_at_298_K_J_mol_K": 10.0, "ωB97M-V_reaction_free_energy_at_1_bar_kJ_mol": {"100 °C": 66.8, "200 °C": 64.2, "300 °C": 61.2, "400 °C": 58.0}, "paths": [{"whole_spin": "singlet", "tries": 200, "path": "The lowest found. A lower one may exist.", "stages": [{"saddle_between": "the reactants' complex and the products' complex, by descents on the potential, whose saddle is like this one", "imaginary_mode_cm-1": "844i", "enthalpy_over_the_free_reactants_at_298_K_kJ_mol": {"ωB97M-V": 23.1, "PW6B95-D3(BJ)": 31.3, "PBE0-D3(BJ)": 18.9, "r²SCAN-D4": 15.0, "range": "16.3 kJ/mol, 74% of their mean size", "signs": "agree"}, "of_which_zero_point_kJ_mol": 0.3, "entropy_at_298_K_J_mol_K": -171.6, "parting": ["Hf–O 2.26 Å, order 0.45", "H–N 1.36 Å, order 0.40"], "forming": ["Hf–N 2.24 Å, order 0.65", "H–O 1.16 Å, order 0.53"], "charge_on_the_first_reactants_atoms_e": -0.01, "structure_Å": "Hf 0.00 0.00 0.00; C 1.44 -1.28 2.70; H 0.75 -1.13 3.56; H 1.61 -2.36 2.59; H 2.40 -0.81 2.96; O 0.91 -0.73 1.54; C -2.13 0.69 -2.43; H -2.72 -0.23 -2.21; H -2.82 1.46 -2.82; H -1.40 0.43 -3.22; O -1.45 1.16 -1.29; C -0.09 -2.53 -2.12; H -1.01 -2.65 -2.72; H 0.14 -3.51 -1.65; H 0.74 -2.28 -2.81; O -0.26 -1.54 -1.15; N 1.38 1.41 -0.53; H 1.23 2.10 -1.26; H 2.32 1.51 -0.16; N -1.86 0.72 1.03; H -1.99 1.11 -0.27; H -1.79 1.45 1.73; H -2.52 0.03 1.38"}], "lowest_complexes_found": [{"what": "the reactants' complex", "enthalpy_over_the_free_reactants_at_298_K_kJ_mol": {"ωB97M-V": -61.8, "PW6B95-D3(BJ)": -52.9, "PBE0-D3(BJ)": -56.6, "r²SCAN-D4": -60.8, "range": "8.9 kJ/mol, 15% of their mean size", "signs": "agree"}, "entropy_at_298_K_J_mol_K": -147.0, "parting": ["Hf–O 1.99 Å, order 0.93", "H–N 1.02 Å, order 0.97"], "forming": ["Hf–N 2.42 Å, order 0.31", "H–O 2.70 Å, order 0.00"], "charge_on_the_first_reactants_atoms_e": -0.26}]}], "rates": {"°C": [100, 200, 300, 400], "log10_rate_constant_cm3_per_molecule_and_s": {"ωB97M-V": [-18.9, -17.6, -16.9, -16.4], "PW6B95-D3(BJ)": [-19.8, -18.5, -17.6, -17.0], "PBE0-D3(BJ)": [-18.7, -17.2, -16.5, -16.0], "r²SCAN-D4": [-19.1, -17.0, -16.2, -15.7], "range": [1.1, 1.5, 1.4, 1.3]}, "ωB97M-V_log10_chance_per_collision": [-9.7, -8.4, -7.7, -7.2], "ωB97M-V_limited_at_300_°C_by": "a saddle", "ωB97M-V_tunnelling_factor_at_the_highest_saddle": [1.0, 1.0, 1.0, 1.0]}, "run_times": ["search over shapes, conformers and spins, with the learned potential OrbMol-v2, 4 runs (4 to 19 atoms): 12 to 71 s each on 4 vCPUs (AMD EPYC, Intel Xeon).", "ωB97X-D3(BJ) relaxations and vibrations, and single points in four functionals, in PySCF, 2 runs (17 to 19 atoms): 613 to 1,267 s each on 8 vCPUs (AMD EPYC).", "ωB97X-D3(BJ) relaxations and vibrations, and single points in four functionals, in PySCF, 2 runs (4 to 6 atoms): 16 to 31 s each on 4 vCPUs (AMD EPYC).", "search for a reaction's path, with the learned potential OrbMol-v2, 2 runs (23 atoms): 935 to 1,401 s each on 16 vCPUs (AMD EPYC).", "ωB97X-D3(BJ) saddle search and vibrations, and single points in four functionals, in PySCF (23 atoms): 1,478 s on 16 vCPUs (AMD EPYC).", "ωB97X-D3(BJ) relaxation of a complex, its vibrations, and single points in four functionals, in PySCF (23 atoms): 1,260 s on 16 vCPUs (AMD EPYC).", "CCSD(T) in a triple-zeta basis, and MP2 in that and a quadruple-zeta one, in PySCF, 2 runs (17 to 19 atoms): 1,886 to 6,811 s each on 32 vCPUs (AMD EPYC).", "CCSD(T) in a triple-zeta basis, and MP2 in that and a quadruple-zeta one, in PySCF, 2 runs (4 to 6 atoms): 8 to 21 s each on 4 vCPUs (AMD EPYC)."]}